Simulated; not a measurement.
{"formula": "Hf3Pt12Sn", "space_group": "P4/mmm", "property": "Bader charges", "method": {"name": "r²SCAN, with Bader's analysis of the density", "program": "our DFT code", "known_error": "In our tests on over 100 crystals, our DFT code's and VASP's mean charges of an element differed by 0.01 e in the median, and by about 0.3 e at most, in perchlorates, where our DFT code's match a calculation with all the electrons."}, "notes": ["Sites are numbered by element in the order of the structure's list, and are given only where an element's atoms differ by 0.05 e or more.", "A Bader charge is not an oxidation state: in a salt it's usually smaller, and in an alloy it also counts how the atoms share the space.", "Our own script averages the atoms' charges, and gives any maximum of the density on a bond between two like atoms of a non-metal or metalloid to those atoms.", "Electrons between the atoms, as in an electride, count as an atom's unless the density has a maximum there.", "The values leave out spin–orbit coupling."], "structure": {"cell": {"a": 4.009, "c": 16.077}, "sites": [["Hf", "1a", 0, 0, 0], ["Hf", "2g", 0, 0, 0.2495], ["Pt", "1c", 0.5, 0.5, 0], ["Pt", "1d", 0.5, 0.5, 0.5], ["Pt", "2h", 0.5, 0.5, 0.2487], ["Pt", "4i", 0, 0.5, 0.1242], ["Pt", "4i", 0, 0.5, 0.3713], ["Sn", "1b", 0, 0, 0.5]], "relaxed_in": "r²SCAN", "starting_structure": "a guess, made by putting other elements into another crystal's structure, and relaxing or resizing it with learned potentials"}, "values": {"mean_charges_e": {"Hf": 2.01, "Pt": -0.6, "Sn": 1.18}, "charges_of_unlike_sites_e": {"Pt1": -0.66, "Pt2": -0.49, "Pt3": -0.62, "Pt4": -0.66, "Pt5": -0.54}, "mean_basin_volumes_Å3": {"Hf": 11.3, "Pt": 17.5, "Sn": 14.0}}, "ground_state": {"method": "r²SCAN", "program": "our DFT code", "energy_above_hull_meV_per_atom": 0, "magnetic_order": "none"}, "run_times": {"this_property": ["Our DFT code, r²SCAN single point with Bader charges (16 atoms, 864 k-points): 35 s on 16 vCPUs (Intel Xeon)."]}}